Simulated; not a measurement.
{"material": "R-3m AgScO₂(0001) on P-4m2 InGaP₂(112) [zincblende (110)]", "family": "junctions of semiconductors and insulators", "design": {"substrate": "InGaP2", "film": "AgScO2", "fit": 1}, "method": "One abrupt interface between two stoichiometric slabs in vacuum, at 0 K, with the film strained to the substrate. Indices are on the axes of each space group's standard setting. Each crystal was relaxed beforehand in r²SCAN+rVV10 in VASP. The learned potential PET-MAD ranked its faces and endings, and with D3 chose the arrangement, and but for magnetic metals and some other magnets set the film's thinning and inner displacements and each slab's far face, which DFT holds as they are. r²SCAN+rVV10 in our DFT code (PAW, 480 eV, dipole correction) relaxed up to 6 Å on each side of the interface, and the same atoms of each slab alone, for up to three pairs of endings. The values are those of the pair with the highest work of separation less the cost of its two cuts, which is the potential's less what the bare slabs gain in DFT. Band edges are those of the unstrained bulk crystals in HSE06, plus any spin–orbit shift from r²SCAN in VASP, lined up by the atoms' potentials in each slab's middle, and followed to the interface along any field there.", "check_against_measurements": {"summary": "The valence offsets were compared with published measurements on 103 pairs, whatever face was measured, and the conduction offsets on 40, many of them derived from measured gaps. They were 0.91 and 0.93 eV off (root mean square). Half of the valence offsets were within 0.38 eV, but 19 missed by over 1 eV, and the worst by 3.9 eV. Sorted afterwards, those with a face that is said to be made neutral by a partly filled plane, or with a warning of a field, did no better than predicting no change, and those with a gap of over 6 eV were about 1.2 eV off. The work and the dipole are unchecked. About a fifth of the library was added after this comparison: most of its magnets, ordered alloys and semimetals, every crystal of over 24 atoms, and those with Pr, Nd or a noble gas.", "properties": {"valence offset": {"bar": "missed, with a mean error in a change of 0.92 eV, against a bar of 0.35 and 1.76 for predicting no change", "least_change_taken_as_resolved": "0.95 eV"}, "conduction offset": {"bar": "missed, with a mean error in a change of 0.70 eV, against a bar of 0.35 and 1.42 for predicting no change", "least_change_taken_as_resolved": "0.95 eV"}}}, "known_limit": "Our DFT code often warns that a k-mesh, which is shifted off Γ, lacks the crystal's symmetry. For 107 bulk crystals with that warning, the HSE06 gaps were within 0.1 eV of VASP's. Its effect on the slabs is untested.", "warnings": ["InGaP₂ is a small ordered cell, which stands for a crystal whose mixed atoms are usually disordered. Its gap and band edges may differ from a random one's by a few tenths of an eV.", "Nothing tests how far the two crystals would react in time, or whether this interface could be grown. Other faces, endings or oxygen contents can give very different values."], "caution": "Some of these results are doubtful; see the notes after them.", "substrate": {"formula": "InGaP2", "space_group": "P-4m2", "lattice_lengths_A": [3.985, 3.985, 5.709], "face": "(112)", "cells_in_the_ending": 1, "outer_planes_before_relaxing": "InGaP₂, InGaP₂ at 2.1 Å", "on_the_relaxed_bare_face": "each element's outermost atom lies at a depth of 0.0 Å for P, 0.7 Å for In and 0.8 Å for Ga", "hse06_gap_eV": 1.78, "r2scan_rvv10_gap_without_spin_orbit_coupling_eV": 1.39, "spin_orbit_coupling_included": true, "bare_ionisation_energy_eV": 5.57, "bare_electron_affinity_eV": 3.79}, "film": {"formula": "AgScO2", "space_group": "R-3m", "lattice_lengths_A": [3.199, 3.199, 18.572], "face": "(0001)", "cells_in_the_ending": 2, "outer_planes_before_relaxing": "Ag, O₂ at 2.1 Å", "on_the_relaxed_bare_face": "each element's outermost atom lies at a depth of 0.0 Å for Ag, 1.4 Å for O and 2.4 Å for Sc", "note": "The lattice lengths are the unstrained crystal's, and the bare levels the strained film's.", "hse06_gap_eV": 3.52, "r2scan_rvv10_gap_without_spin_orbit_coupling_eV": 2.52, "spin_orbit_coupling_included": true, "bare_ionisation_energy_eV": 4.64, "bare_electron_affinity_eV": 1.12}, "fit": "10 cells of AgScO₂(0001) on 2 of InGaP₂(112), with [1-100] along [1-10], in 90.4 Å² and 208 atoms; the film is strained by +1.7% and +0.3% in the plane and −0.3% along its normal", "values": {"valence_offset_eV": -0.54, "conduction_offset_eV": 1.2, "work_of_separation_J_per_m2": 1.49, "shortest_distance_across_A": 2.17, "interface_dipole_eV": -1.46, "alignment": "straddling (type I), with the lower conduction edge in InGaP₂ and the higher valence edge in InGaP₂"}, "standard_errors": {}, "definitions": {"valence_offset_eV": "The film's valence edge less the substrate's.", "conduction_offset_eV": "The film's conduction edge less the substrate's.", "work_of_separation_J_per_m2": "The energy to part the interface into two relaxed slabs, with the film still strained.", "shortest_distance_across_A": "The shortest distance between an atom of the substrate and one of the film.", "interface_dipole_eV": "How far joining raises the film's levels against the substrate's, from where a common vacuum level puts them."}, "search": ["the learned potential PET-MAD, with D3's dispersion, relaxed 32 placings, and has a work of separation of 1.45 J/m² for this one", "InGaP₂ ends, before relaxing and in one cell of its face, in InGaP₂, InGaP₂ at 2.1 Å", "AgScO₂(0001) is made neutral by a partly filled outer plane, and ends, before relaxing and in 2 cells of its face, in Ag, O₂ at 2.1 Å", "InGaP₂'s indices are on its ordered cell's axes, and its (112) is the (110) face of its parent zincblende"], "other_endings": [], "bonding": "shortest distance across 2.17 Å (O–In, the film's atom first); contacts within 1.17 times their covalent radii and 0.7 Å of both atoms' shortest: O–In 1.1 per nm² at 2.17 Å, Ag–P 5.5 per nm² at 2.38–2.66 Å, Ag–Ga 1.1 per nm² at 2.92 Å, Ag–In 2.2 per nm² at 2.99–3.01 Å", "structure": {"cell_A": [[5.635, 0.0, 0.0], [0.0, 16.044, 0.0], [0.0, 0.0, 53.76]], "symbols": "P In Ga P P In Ga P P In Ga P P In Ga P P In Ga P P In Ga P P In Ga P P In Ga P P In Ga P P In Ga P P In Ga P P In Ga P P In Ga P P In Ga P P In Ga P P In Ga P P In Ga P P In Ga P P In Ga P P In Ga P P In Ga P P In Ga P Ag O O Sc Sc O O Ag Ag O O Sc Sc O O Ag Ag O O Sc Sc O O Ag Ag O O Sc Sc O O Ag Ag O O Sc Sc O O Ag Ag O O Sc Sc O O Ag Ag O O Sc Sc O O Ag Ag O O Sc Sc O O Ag Ag O O Sc Sc O O Ag Ag O O Sc Sc O O Ag Ag O O Sc Sc O O Ag Ag O O Sc Sc O O Ag Ag O O Sc Sc O O Ag Ag O O Sc Sc O O Ag Ag O O Sc Sc O O Ag", "substrate_atoms": 88, "positions_from_the_learned_potential_A": [[4.18, 1.66, 7.36], [5.26, 3.82, 8.02], [5.23, 7.75, 8.09], [3.95, 5.89, 7.51], [1.4, 7.71, 9.58], [2.82, 1.78, 9.53], [2.81, 5.79, 9.61], [1.41, 3.87, 9.75], [4.22, 5.73, 11.56], [5.62, 7.84, 11.68], [5.62, 3.8, 11.68], [4.18, 1.89, 11.71], [1.41, 3.74, 13.57], [2.82, 5.83, 13.66], [2.82, 1.82, 13.66], [1.41, 7.92, 13.74], [4.23, 1.76, 15.58], [-0.0, 3.85, 15.66], [-0.0, 7.86, 15.66], [4.23, 5.95, 15.75], [1.41, 7.8, 17.58], [2.82, 1.87, 17.67], [2.82, 5.89, 17.67], [1.41, 3.97, 17.75], [4.23, 5.83, 19.59], [-0.0, 7.92, 19.67], [-0.0, 3.91, 19.67], [4.23, 1.99, 19.76], [1.41, 3.85, 21.59], [2.82, 5.94, 21.68], [2.82, 1.93, 21.68], [1.41, 0.01, 21.76], [4.23, 1.87, 23.56], [0.02, 3.95, 23.7], [0.0, 7.97, 23.75], [4.22, 6.05, 23.77], [1.28, 7.87, 25.84], [2.87, 1.91, 25.68], [2.79, 6.05, 25.65], [1.45, 4.06, 25.82], [4.0, 5.9, 27.67], [0.17, 15.95, 27.77], [5.37, 4.01, 27.44], [4.31, 1.97, 27.76], [4.18, 9.68, 7.36], [5.26, 11.84, 8.02], [5.23, 15.77, 8.09], [3.95, 13.91, 7.51], [1.4, 15.73, 9.58], [2.82, 9.8, 9.53], [2.81, 13.81, 9.61], [1.41, 11.9, 9.75], [4.22, 13.75, 11.56], [5.62, 15.86, 11.68], [5.62, 11.82, 11.68], [4.18, 9.91, 11.71], [1.41, 11.76, 13.57], [2.82, 13.86, 13.66], [2.82, 9.84, 13.66], [1.41, 15.95, 13.74], [4.23, 9.78, 15.58], [-0.0, 11.88, 15.66], [-0.0, 15.89, 15.66], [4.23, 13.97, 15.75], [1.41, 15.83, 17.58], [2.82, 9.9, 17.67], [2.82, 13.91, 17.67], [1.41, 11.99, 17.75], [4.23, 13.85, 19.59], [-0.0, 15.94, 19.67], [-0.0, 11.93, 19.67], [4.23, 10.01, 19.76], [1.41, 11.87, 21.59], [2.82, 13.96, 21.68], [2.82, 9.95, 21.68], [1.41, 8.03, 21.76], [4.2, 9.87, 23.6], [0.02, 11.94, 23.69], [5.63, 16.0, 23.66], [4.27, 14.05, 23.71], [1.41, 15.91, 25.55], [2.81, 9.88, 25.72], [2.86, 14.06, 25.59], [1.48, 12.09, 25.78], [4.1, 14.04, 27.59], [0.0, 7.94, 28.27], [5.35, 12.1, 27.31], [4.26, 10.12, 27.78], [4.59, 7.84, 46.4], [0.71, 7.84, 44.95], [3.56, 9.44, 45.04], [2.57, 7.84, 44.03], [5.44, 9.45, 43.9], [4.44, 7.84, 42.96], [1.68, 9.44, 42.96], [1.66, 9.44, 40.9], [4.48, 7.84, 40.9], [1.67, 9.44, 38.83], [4.48, 7.84, 38.83], [3.54, 9.44, 37.81], [0.72, 7.84, 37.81], [5.42, 9.44, 36.8], [2.6, 7.84, 36.8], [2.6, 7.84, 34.73], [5.42, 9.44, 34.73], [2.52, 7.84, 32.68], [5.44, 9.43, 32.65], [4.41, 7.84, 31.76], [1.65, 9.49, 31.68], [0.68, 7.85, 30.34], [3.51, 9.38, 30.72], [2.84, 7.84, 29.05], [4.59, 11.05, 46.4], [0.71, 11.05, 44.95], [3.56, 12.65, 45.04], [2.57, 11.05, 44.03], [5.44, 12.66, 43.9], [4.44, 11.05, 42.96], [1.68, 12.65, 42.96], [1.66, 12.65, 40.9], [4.48, 11.05, 40.9], [1.67, 12.65, 38.83], [4.48, 11.04, 38.83], [3.54, 12.65, 37.81], [0.72, 11.05, 37.81], [5.42, 12.65, 36.8], [2.6, 11.05, 36.8], [2.6, 11.05, 34.73], [5.42, 12.65, 34.73], [2.62, 11.02, 32.67], [5.42, 12.64, 32.66], [4.49, 11.07, 31.56], [1.67, 12.66, 31.72], [0.77, 11.06, 30.61], [3.51, 12.64, 30.67], [2.32, 10.92, 29.01], [4.59, 14.25, 46.4], [0.71, 14.26, 44.95], [3.56, 15.86, 45.04], [2.57, 14.26, 44.03], [5.44, 15.86, 43.9], [4.44, 14.26, 42.96], [1.68, 15.86, 42.96], [1.66, 15.86, 40.9], [4.48, 14.25, 40.9], [1.67, 15.86, 38.83], [4.48, 14.25, 38.83], [3.54, 15.86, 37.81], [0.72, 14.25, 37.81], [5.42, 15.86, 36.8], [2.6, 14.25, 36.8], [2.6, 14.25, 34.73], [5.42, 15.86, 34.73], [2.64, 14.25, 32.69], [5.43, 15.87, 32.66], [4.49, 14.27, 31.59], [1.69, 15.87, 31.73], [0.78, 14.27, 30.63], [3.54, 15.87, 30.68], [2.28, 14.22, 29.09], [4.59, 1.42, 46.4], [0.71, 1.42, 44.95], [3.56, 3.03, 45.04], [2.57, 1.42, 44.03], [5.44, 3.03, 43.9], [4.44, 1.42, 42.96], [1.68, 3.03, 42.96], [1.66, 3.02, 40.9], [4.48, 1.42, 40.9], [1.67, 3.02, 38.83], [4.48, 1.42, 38.83], [3.54, 3.02, 37.81], [0.72, 1.42, 37.81], [5.42, 3.02, 36.8], [2.6, 1.42, 36.8], [2.6, 1.42, 34.73], [5.42, 3.02, 34.73], [2.64, 1.44, 32.69], [5.42, 3.04, 32.66], [4.49, 1.43, 31.59], [1.67, 3.03, 31.72], [0.79, 1.41, 30.63], [3.51, 3.06, 30.69], [2.35, 1.55, 29.1], [4.59, 4.63, 46.4], [0.71, 4.63, 44.95], [3.56, 6.24, 45.04], [2.57, 4.63, 44.03], [5.44, 6.24, 43.9], [4.44, 4.63, 42.96], [1.68, 6.24, 42.96], [1.66, 6.23, 40.9], [4.48, 4.63, 40.9], [1.67, 6.23, 38.83], [4.48, 4.63, 38.83], [3.54, 6.23, 37.81], [0.72, 4.63, 37.81], [5.42, 6.23, 36.8], [2.6, 4.63, 36.8], [2.6, 4.63, 34.73], [5.42, 6.23, 34.73], [2.6, 4.66, 32.68], [5.45, 6.26, 32.66], [4.48, 4.62, 31.6], [1.65, 6.2, 31.68], [0.75, 4.62, 30.6], [3.52, 6.27, 30.74], [2.21, 4.82, 28.98]], "relaxed_positions_A": [[4.18, 1.66, 7.36], [5.26, 3.82, 8.02], [5.23, 7.75, 8.09], [3.95, 5.89, 7.51], [1.4, 7.71, 9.58], [2.82, 1.78, 9.53], [2.81, 5.79, 9.61], [1.41, 3.87, 9.75], [4.22, 5.73, 11.56], [5.62, 7.84, 11.68], [5.62, 3.8, 11.68], [4.18, 1.89, 11.71], [1.41, 3.74, 13.57], [2.82, 5.83, 13.66], [2.82, 1.82, 13.66], [1.41, 7.92, 13.74], [4.23, 1.76, 15.58], [0.0, 3.85, 15.66], [0.0, 7.86, 15.66], [4.23, 5.95, 15.75], [1.41, 7.8, 17.58], [2.82, 1.87, 17.67], [2.82, 5.89, 17.67], [1.41, 3.97, 17.75], [4.23, 5.83, 19.59], [0.0, 7.92, 19.67], [0.0, 3.91, 19.67], [4.23, 1.99, 19.76], [1.41, 3.85, 21.59], [2.82, 5.94, 21.68], [2.82, 1.93, 21.68], [1.41, 0.01, 21.76], [4.23, 1.87, 23.57], [0.02, 3.95, 23.7], [0.01, 7.97, 23.75], [4.24, 6.05, 23.76], [1.29, 7.88, 25.84], [2.9, 1.93, 25.71], [2.81, 6.06, 25.65], [1.47, 4.06, 25.8], [3.99, 5.89, 27.67], [0.21, 15.94, 27.85], [5.42, 4.03, 27.49], [4.35, 1.97, 27.78], [4.18, 9.68, 7.36], [5.26, 11.84, 8.02], [5.23, 15.77, 8.09], [3.95, 13.91, 7.51], [1.4, 15.73, 9.58], [2.82, 9.8, 9.53], [2.81, 13.81, 9.61], [1.41, 11.9, 9.75], [4.22, 13.75, 11.56], [5.62, 15.86, 11.68], [5.62, 11.82, 11.68], [4.18, 9.91, 11.71], [1.41, 11.76, 13.57], [2.82, 13.86, 13.66], [2.82, 9.84, 13.66], [1.41, 15.95, 13.74], [4.23, 9.78, 15.58], [0.0, 11.88, 15.66], [0.0, 15.89, 15.66], [4.23, 13.97, 15.75], [1.41, 15.83, 17.58], [2.82, 9.9, 17.67], [2.82, 13.91, 17.67], [1.41, 11.99, 17.75], [4.23, 13.85, 19.59], [0.0, 15.94, 19.67], [0.0, 11.93, 19.67], [4.23, 10.01, 19.76], [1.41, 11.87, 21.59], [2.82, 13.96, 21.68], [2.82, 9.95, 21.68], [1.41, 8.03, 21.76], [4.21, 9.87, 23.6], [0.03, 11.94, 23.7], [5.64, 16.0, 23.68], [4.28, 14.06, 23.71], [1.43, 15.92, 25.58], [2.83, 9.89, 25.72], [2.88, 14.07, 25.6], [1.5, 12.1, 25.79], [4.12, 14.05, 27.6], [-0.02, 7.94, 28.29], [5.37, 12.1, 27.34], [4.26, 10.13, 27.79], [4.57, 7.84, 46.41], [0.68, 7.84, 44.95], [3.53, 9.45, 45.04], [2.55, 7.84, 44.03], [5.41, 9.45, 43.91], [4.42, 7.84, 42.96], [1.66, 9.45, 42.97], [1.64, 9.44, 40.9], [4.46, 7.84, 40.9], [1.64, 9.44, 38.84], [4.46, 7.84, 38.84], [3.52, 9.44, 37.82], [0.7, 7.84, 37.82], [5.39, 9.44, 36.8], [2.57, 7.84, 36.8], [2.58, 7.84, 34.73], [5.39, 9.44, 34.73], [2.49, 7.84, 32.67], [5.41, 9.44, 32.65], [4.38, 7.83, 31.75], [1.62, 9.48, 31.68], [0.63, 7.85, 30.36], [3.48, 9.38, 30.7], [2.78, 7.84, 29.02], [4.57, 11.05, 46.41], [0.68, 11.05, 44.95], [3.53, 12.65, 45.04], [2.55, 11.05, 44.03], [5.41, 12.66, 43.91], [4.42, 11.05, 42.96], [1.66, 12.65, 42.97], [1.64, 12.65, 40.9], [4.46, 11.05, 40.9], [1.64, 12.65, 38.84], [4.46, 11.05, 38.84], [3.52, 12.65, 37.82], [0.7, 11.05, 37.82], [5.39, 12.65, 36.8], [2.57, 11.05, 36.8], [2.58, 11.05, 34.73], [5.39, 12.65, 34.73], [2.59, 11.02, 32.67], [5.39, 12.64, 32.65], [4.46, 11.06, 31.55], [1.64, 12.65, 31.73], [0.74, 11.06, 30.6], [3.47, 12.64, 30.65], [2.28, 10.94, 29.01], [4.57, 14.26, 46.41], [0.68, 14.26, 44.95], [3.53, 15.86, 45.04], [2.55, 14.26, 44.03], [5.41, 15.87, 43.91], [4.42, 14.26, 42.96], [1.66, 15.86, 42.97], [1.64, 15.86, 40.9], [4.46, 14.26, 40.9], [1.64, 15.86, 38.84], [4.46, 14.25, 38.84], [3.52, 15.86, 37.82], [0.7, 14.26, 37.82], [5.39, 15.86, 36.8], [2.57, 14.26, 36.8], [2.58, 14.26, 34.73], [5.39, 15.86, 34.73], [2.61, 14.25, 32.68], [5.41, 15.86, 32.66], [4.46, 14.26, 31.58], [1.66, 15.86, 31.73], [0.74, 14.27, 30.61], [3.51, 15.87, 30.66], [2.27, 14.17, 29.1], [4.57, 1.42, 46.41], [0.68, 1.42, 44.95], [3.53, 3.03, 45.04], [2.55, 1.42, 44.03], [5.41, 3.03, 43.91], [4.42, 1.42, 42.96], [1.66, 3.03, 42.97], [1.64, 3.03, 40.9], [4.46, 1.42, 40.9], [1.64, 3.02, 38.84], [4.46, 1.42, 38.84], [3.52, 3.02, 37.82], [0.7, 1.42, 37.82], [5.39, 3.02, 36.8], [2.57, 1.42, 36.8], [2.58, 1.42, 34.73], [5.39, 3.03, 34.73], [2.61, 1.43, 32.68], [5.4, 3.03, 32.66], [4.47, 1.42, 31.58], [1.64, 3.02, 31.72], [0.76, 1.4, 30.6], [3.48, 3.06, 30.68], [2.36, 1.6, 29.1], [4.57, 4.63, 46.41], [0.68, 4.63, 44.95], [3.53, 6.24, 45.04], [2.55, 4.63, 44.03], [5.41, 6.24, 43.91], [4.42, 4.63, 42.96], [1.66, 6.24, 42.97], [1.64, 6.23, 40.9], [4.46, 4.63, 40.9], [1.64, 6.23, 38.84], [4.46, 4.63, 38.84], [3.52, 6.23, 37.82], [0.7, 4.63, 37.82], [5.39, 6.23, 36.8], [2.57, 4.63, 36.8], [2.58, 4.63, 34.73], [5.39, 6.23, 34.73], [2.57, 4.65, 32.68], [5.42, 6.24, 32.66], [4.45, 4.62, 31.59], [1.63, 6.2, 31.68], [0.72, 4.61, 30.58], [3.49, 6.26, 30.73], [2.17, 4.84, 28.98]], "largest_force_eV_per_A": 0.036}, "notes_on_the_results": {"warnings": ["Alone, the slab of AgScO₂ has states deep in its gap, as a face that isn't fully reconstructed does. Its bare levels, the dipole and the work may therefore be far from a real surface's, and so may the line-up where the crystals hardly bond.", "The joined cell has rearranged, moving an atom of Ag in AgScO₂ by 2.1 Å, and another search could end elsewhere.", "Alone, the slab of AgScO₂ has rearranged, moving an atom of Ag by 1.9 Å, much as in the joined cell. Its bare levels are that slab's, and the work is measured against it."]}, "run_times": ["structure search with the learned potential PET-MAD and D3 (208 atoms): 397 s on 16 vCPUs (Intel Xeon).", "r²SCAN+rVV10 potentials and edges of a bulk crystal in our DFT code, 2 runs (4 atoms): 5 s each on 16 vCPUs (AMD EPYC).", "HSE06 band edges of a bulk crystal in our DFT code, 2 runs (4 atoms): 8 to 9 s each on 16 vCPUs (AMD EPYC).", "r²SCAN+rVV10 relaxation of a slab in our DFT code, 3 runs (88 to 208 atoms): 72 to 623 s each on 16 vCPUs (AMD EPYC).", "r²SCAN+rVV10 single point of a slab in our DFT code, 3 runs (88 to 208 atoms): 38 to 225 s each on 16 vCPUs (AMD EPYC)."]}